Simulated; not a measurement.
{"material": "P-4m2 InGaP₂(001) [zincblende (100)] on Pm-3m PbTiO₃(100)", "family": "junctions of semiconductors and insulators", "design": {"substrate": "PbTiO3 Pm-3m", "film": "InGaP2", "fit": 1}, "method": "One abrupt interface between two stoichiometric slabs in vacuum, at 0 K, with the film strained to the substrate. Indices are on the axes of each space group's standard setting. Each crystal was relaxed beforehand in r²SCAN+rVV10 in VASP. The learned potential PET-MAD ranked its faces and endings, and with D3 chose the arrangement, and but for magnetic metals and some other magnets set the film's thinning and inner displacements and each slab's far face, which DFT holds as they are. r²SCAN+rVV10 in our DFT code (PAW, 480 eV, dipole correction) relaxed up to 6 Å on each side of the interface, and the same atoms of each slab alone, for up to three pairs of endings. The values are those of the pair with the highest work of separation less the cost of its two cuts, which is the potential's less what the bare slabs gain in DFT. A further search with PET-MAD and D3 then tried InGaP₂(001) with endings that keep alternate atoms of a plane, as on a chessboard. Its best pair of endings was relaxed in the same way, with its next if that was within 0.5 J/m², unless the potential put them over 1.5 J/m² behind the first search's best. They're ranked against single points of the first search's leading pair on that build, whose relaxed bare substrate they use where they share it. In that ranking the cuts' costs are from the bare slabs' DFT energies. Any lead of under 0.4 J/m² then counts as a tie, as does one against a further pair that rests on the cost of a slab whose two faces are unlike. Band edges are those of the unstrained bulk crystals in HSE06, plus any spin–orbit shift, lined up by the atoms' potentials in each slab's middle, and followed to the interface along any field there. The spin–orbit shifts of PbTiO₃ are HSE06's own, on that build. They're how far the whole zone's edges move, against the mean potential, when the coupling is turned on. The spin–orbit shifts of InGaP₂ are from r²SCAN in VASP.", "check_against_measurements": {"summary": "The valence offsets were compared with published measurements on 103 pairs, whatever face was measured, and the conduction offsets on 40, many of them derived from measured gaps. They were 0.91 and 0.93 eV off (root mean square). Half of the valence offsets were within 0.38 eV, but 19 missed by over 1 eV, and the worst by 3.9 eV. Sorted afterwards, those with a face that is said to be made neutral by a partly filled plane, or with a warning of a field, did no better than predicting no change, and those with a gap of over 6 eV were about 1.2 eV off. The work and the dipole are unchecked. About a fifth of the library was added after this comparison: most of its magnets, ordered alloys and semimetals, every crystal of over 24 atoms, and those with Pr, Nd or a noble gas.", "properties": {"valence offset": {"bar": "missed, with a mean error in a change of 0.92 eV, against a bar of 0.35 and 1.76 for predicting no change", "least_change_taken_as_resolved": "0.95 eV"}, "conduction offset": {"bar": "missed, with a mean error in a change of 0.70 eV, against a bar of 0.35 and 1.42 for predicting no change", "least_change_taken_as_resolved": "0.95 eV"}}}, "warnings": ["Under this face, InGaP₂'s ordered cell has planes with unlike shares of In and Ga, where a random alloy's are alike. So its bare levels and the values belong to this ordering and ending, and needn't be the alloy's.", "InGaP₂ is a small ordered cell, which stands for a crystal whose mixed atoms are usually disordered. Its gap and band edges may differ from a random one's by a few tenths of an eV.", "Nothing tests how far the two crystals would react in time, or whether this interface could be grown. Other faces, endings or oxygen contents can give very different values."], "caution": "Some of these results are doubtful; see the notes after them.", "substrate": {"formula": "PbTiO3", "space_group": "Pm-3m", "lattice_lengths_A": [3.93, 3.93, 3.93], "face": "(100)", "cells_in_the_ending": 1, "outer_planes_before_relaxing": "TiO₂, PbO at 2.0 Å", "on_the_relaxed_bare_face": "each element's outermost atom lies at a depth of 0.0 Å for O, 0.1 Å for Ti and 1.8 Å for Pb", "hse06_gap_eV": 2.69, "r2scan_rvv10_gap_without_spin_orbit_coupling_eV": 1.91, "spin_orbit_coupling_included": true, "bare_ionisation_energy_eV": 6.32, "bare_electron_affinity_eV": 3.64}, "film": {"formula": "InGaP2", "space_group": "P-4m2", "lattice_lengths_A": [3.985, 3.985, 5.709], "face": "(001)", "cells_in_the_ending": 2, "outer_planes_before_relaxing": "Ga, P₂ at 1.3 Å, In₂ at 2.9 Å", "on_the_relaxed_bare_face": "each element's outermost atom lies at a depth of 0.0 Å for Ga, 0.1 Å for P and 1.8 Å for In", "note": "The lattice lengths are the unstrained crystal's, and the bare levels the strained film's.", "hse06_gap_eV": 1.78, "r2scan_rvv10_gap_without_spin_orbit_coupling_eV": 1.39, "spin_orbit_coupling_included": true, "bare_ionisation_energy_eV": 5.26, "bare_electron_affinity_eV": 3.48}, "fit": "2 cells of InGaP₂(001) on 2 of PbTiO₃(100), with [110] along [011], in 30.9 Å² and 82 atoms; the film is strained by −1.4% and −1.4% in the plane and +1.4% along its normal", "values": {"valence_offset_eV": 1.49, "conduction_offset_eV": 0.58, "work_of_separation_J_per_m2": null, "shortest_distance_across_A": 1.88, "interface_dipole_eV": null, "alignment": "staggered (type II), with the lower conduction edge in PbTiO₃ and the higher valence edge in InGaP₂"}, "standard_errors": {"work_of_separation_J_per_m2": null, "valence_offset_eV": 0.43, "conduction_offset_eV": 0.43, "interface_dipole_eV": null, "shortest_distance_across_A": 0.13}, "definitions": {"valence_offset_eV": "The film's valence edge less the substrate's.", "conduction_offset_eV": "The film's conduction edge less the substrate's.", "work_of_separation_J_per_m2": "The energy to part the interface into two relaxed slabs, with the film still strained.", "shortest_distance_across_A": "The shortest distance between an atom of the substrate and one of the film.", "interface_dipole_eV": "How far joining raises the film's levels against the substrate's, from where a common vacuum level puts them.", "standard_errors": "Rough allowances for tied endings, a field in a slab, charge in r²SCAN's bands or a semimetal's gap on the k-mesh. They aren't statistical, and leave out the method's own error."}, "search": ["PbTiO₃ ends, before relaxing and in one cell of its face, in TiO₂, PbO at 2.0 Å", "InGaP₂(001) is made neutral by a partly filled outer plane, and ends, before relaxing and in 2 cells of its face, in Ga, P₂ at 1.3 Å, In₂ at 2.9 Å", "InGaP₂'s indices are on its ordered cell's axes, and its (001) is the (100) face of its parent zincblende"], "other_endings": null, "bonding": "shortest distance across 1.88 Å (Ga–O, the film's atom first); contacts within 1.17 times their covalent radii and 0.7 Å of both atoms' shortest: Ga–O 3.2 per nm² at 1.88 Å, P–Ti 6.5 per nm² at 2.71–2.72 Å", "structure": {"cell_A": [[3.93, 3.93, 0.0], [-3.93, 3.93, 0.0], [0.0, 0.0, 56.0]], "symbols": "Pb O Ti O O Pb O Ti O O Pb O Ti O O Pb O Ti O O Pb O Ti O O Pb O Ti O O Pb O Ti O O Pb O Ti O O Pb O Ti O O Pb O Ti O O Ga P P In In P P Ga Ga P P In In P P Ga Ga P P In In P P Ga Ga P P In In P P Ga", "substrate_atoms": 50, "positions_from_the_learned_potential_A": [[-3.49, 3.98, 7.53], [1.83, 1.96, 7.51], [-1.84, 5.92, 9.39], [-0.04, 1.93, 9.43], [-2.09, 3.92, 9.39], [-3.72, 3.96, 11.44], [1.88, 1.95, 11.41], [1.96, 1.96, 13.37], [0.0, 1.96, 13.37], [-1.96, 3.93, 13.37], [0.0, 0.0, 15.33], [1.96, 1.96, 15.33], [1.96, 1.96, 17.3], [0.0, 1.96, 17.3], [-1.96, 3.93, 17.3], [0.0, 0.0, 19.26], [1.96, 1.96, 19.26], [1.9, 2.02, 21.2], [0.04, 1.98, 21.22], [-1.95, 3.9, 21.28], [3.73, 3.97, 23.23], [2.05, 2.06, 23.2], [1.83, 1.88, 25.08], [0.06, 1.95, 25.09], [-1.92, 3.92, 24.98], [0.44, 3.98, 7.53], [1.83, 5.89, 7.51], [-1.84, 1.99, 9.39], [-0.04, 5.86, 9.43], [1.84, 3.92, 9.39], [0.21, 3.96, 11.44], [1.88, 5.88, 11.41], [-1.96, 1.96, 13.37], [0.0, 5.89, 13.37], [1.96, 3.93, 13.37], [0.0, 3.93, 15.33], [-1.96, 1.96, 15.33], [-1.96, 1.96, 17.3], [0.0, 5.89, 17.3], [1.96, 3.93, 17.3], [0.0, 3.93, 19.26], [-1.96, 1.96, 19.26], [1.9, 5.94, 21.2], [0.04, 5.81, 21.21], [2.08, 3.9, 21.17], [-0.11, 4.01, 23.22], [2.02, 5.74, 23.2], [1.84, 6.0, 25.08], [0.07, 5.87, 25.1], [2.05, 3.91, 25.34], [-1.87, 3.93, 48.49], [0.31, 3.93, 48.38], [3.8, 3.93, 48.38], [0.08, 1.96, 46.72], [0.08, 5.89, 46.72], [-1.88, 1.96, 45.14], [-1.88, 5.89, 45.14], [-1.88, 3.93, 43.83], [2.05, 3.93, 43.83], [0.08, 3.93, 42.51], [-3.84, 3.93, 42.51], [0.08, 1.96, 40.94], [0.08, 5.89, 40.94], [-1.88, 1.96, 39.37], [-1.88, 5.89, 39.37], [-1.88, 3.93, 38.04], [2.05, 3.93, 38.04], [0.08, 3.93, 36.72], [-3.84, 3.93, 36.72], [0.08, 1.96, 35.15], [0.08, 5.89, 35.15], [-1.88, 1.96, 33.58], [-1.88, 5.89, 33.58], [-1.88, 3.93, 32.25], [2.05, 3.93, 32.25], [0.09, 3.93, 30.95], [-3.85, 3.93, 30.94], [0.11, 1.97, 29.36], [0.11, 5.88, 29.36], [-1.86, 2.17, 27.79], [-1.86, 5.68, 27.79], [2.1, 3.92, 27.22]], "relaxed_positions_A": [[-3.49, 3.98, 7.53], [1.83, 1.96, 7.51], [-1.84, 5.92, 9.39], [-0.04, 1.93, 9.43], [-2.09, 3.92, 9.39], [-3.72, 3.96, 11.44], [1.88, 1.95, 11.41], [1.96, 1.96, 13.37], [0.0, 1.96, 13.37], [-1.96, 3.93, 13.37], [0.0, 0.0, 15.33], [1.96, 1.96, 15.33], [1.96, 1.96, 17.3], [0.0, 1.96, 17.3], [-1.96, 3.93, 17.3], [0.0, 0.0, 19.26], [1.96, 1.96, 19.26], [1.89, 2.02, 21.21], [0.04, 1.97, 21.21], [-1.94, 3.9, 21.28], [3.75, 3.97, 23.24], [2.04, 2.05, 23.2], [1.83, 1.89, 25.09], [0.05, 1.96, 25.1], [-1.93, 3.93, 24.98], [0.44, 3.98, 7.53], [1.83, 5.89, 7.51], [-1.84, 1.99, 9.39], [-0.04, 5.86, 9.43], [1.84, 3.92, 9.39], [0.21, 3.96, 11.44], [1.88, 5.88, 11.41], [-1.96, 1.96, 13.37], [0.0, 5.89, 13.37], [1.96, 3.93, 13.37], [0.0, 3.93, 15.33], [-1.96, 1.96, 15.33], [-1.96, 1.96, 17.3], [0.0, 5.89, 17.3], [1.96, 3.93, 17.3], [0.0, 3.93, 19.26], [-1.96, 1.96, 19.26], [1.89, 5.94, 21.21], [0.04, 5.82, 21.21], [2.06, 3.91, 21.17], [-0.11, 4.0, 23.25], [2.02, 5.75, 23.2], [1.83, 6.0, 25.09], [0.05, 5.88, 25.11], [2.04, 3.92, 25.33], [-1.86, 3.93, 48.51], [0.32, 3.93, 48.4], [3.81, 3.93, 48.4], [0.09, 1.96, 46.74], [0.09, 5.89, 46.74], [-1.87, 1.96, 45.16], [-1.87, 5.89, 45.16], [-1.87, 3.92, 43.85], [2.06, 3.92, 43.85], [0.09, 3.92, 42.53], [-3.84, 3.92, 42.53], [0.09, 1.96, 40.96], [0.09, 5.89, 40.96], [-1.87, 1.96, 39.39], [-1.87, 5.89, 39.39], [-1.87, 3.92, 38.06], [2.06, 3.92, 38.06], [0.09, 3.92, 36.74], [-3.84, 3.92, 36.74], [0.09, 1.96, 35.17], [0.09, 5.89, 35.17], [-1.87, 1.96, 33.6], [-1.87, 5.89, 33.6], [-1.87, 3.92, 32.27], [2.06, 3.92, 32.27], [0.1, 3.93, 30.96], [-3.84, 3.92, 30.95], [0.12, 1.97, 29.38], [0.12, 5.88, 29.38], [-1.85, 2.18, 27.79], [-1.85, 5.67, 27.79], [2.11, 3.92, 27.21]], "largest_force_eV_per_A": 0.01}, "notes_on_the_results": {"warnings": ["InGaP₂'s bare levels, and so the dipole, are those of its partly filled plane, and may be far from a real surface's. So may the line-up, where the crystals hardly bond.", "Another arrangement ties with the reported one, so its values could have come first.", "The comparison with measurements had no search of the whole zone, and took every spin–orbit shift from r²SCAN, so it doesn't test how the edges of PbTiO₃ are found here."], "why_null": "Values of other_endings, work_of_separation_J_per_m2 and interface_dipole_eV that aren't known to be sound are left out."}, "run_times": ["structure search with the learned potential PET-MAD and D3 (82 atoms): 258 s on 16 vCPUs (AMD EPYC).", "r²SCAN+rVV10 potentials and edges of a bulk crystal in our DFT code, 2 runs (4 to 5 atoms): 5 to 7 s each on 16 vCPUs (AMD EPYC).", "HSE06 band edges of a bulk crystal in our DFT code, 2 runs (4 to 5 atoms): 5 to 8 s each on 16 vCPUs (AMD EPYC).", "r²SCAN+rVV10 relaxation of a slab in our DFT code, 7 runs (32 to 82 atoms): 25 to 269 s each on 16 vCPUs (AMD EPYC, Intel Xeon).", "r²SCAN+rVV10 single point of a slab in our DFT code, 7 runs (32 to 82 atoms): 15 to 90 s each on 16 vCPUs (AMD EPYC, Intel Xeon).", "structure search with the learned potential PET-MAD and D3 (82 atoms): 232 s on 16 vCPUs (Intel Xeon).", "r²SCAN+rVV10 single point of a slab in our DFT code, 3 runs (82 atoms): 64 to 108 s each on 16 vCPUs (Intel Xeon).", "r²SCAN+rVV10 single point of a slab in our DFT code, 4 runs (32 to 50 atoms): 34 to 68 s each on 8 vCPUs (AMD EPYC, Intel Xeon).", "potentials and band edges of a bulk crystal in our DFT code, in r²SCAN+rVV10, 2 runs (4 to 5 atoms): 3 to 4 s each on 16 vCPUs (AMD EPYC).", "r²SCAN+rVV10 relaxation of a slab in our DFT code, 3 runs (50 to 82 atoms): 81 to 394 s each on 16 vCPUs (Intel Xeon).", "r²SCAN+rVV10 relaxation of a slab in our DFT code (32 atoms): 232 s on 8 vCPUs (Intel Xeon).", "energies of bare slabs, with their faces cut and relaxed, in the learned potential PET-MAD with D3, 2 runs (32 to 50 atoms): 19 to 30 s each on 4 vCPUs (AMD EPYC).", "HSE06 band edges of PbTiO₃, at listed points and over the zone, in our DFT code (5 atoms): 7 s on 16 vCPUs (AMD EPYC).", "HSE06 band edges of PbTiO₃ over the zone, without and with spin–orbit coupling, each started from r²SCAN, in our DFT code (5 atoms): 71 s on 16 vCPUs (Intel Xeon).", "HSE06 band edges of InGaP₂, at listed points and over the zone, in our DFT code (4 atoms): 10 s on 16 vCPUs (Intel Xeon)."]}